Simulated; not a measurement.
{"formula": "Li4ZnSe3", "space_group": "Cc", "property": "band gap", "method": {"name": "HSE06, without phonons or spin–orbit coupling, but for the values that name the coupling", "program": "dft", "known_error": "In our tests on 150 semiconductors to which it gave 1 to 4 eV, HSE06 missed the measured gap by 0.3 eV on average, and was up to about 1 eV too narrow in ionic ones."}, "notes": ["In our tests on 16 gaps under 4 eV, HSE06 with the coupling was 0.2 eV narrower than measured on average, and it can be 1 eV narrower in an ionic crystal."], "caution": "The crystal's structure or ground state is in some doubt; see the notes after the results.", "values": {"band_gap_eV": 2.95, "gap_type": "direct", "valence_top_at": "Γ", "conduction_bottom_at": "Γ", "least_direct_gap_eV": 2.95, "band_gap_with_spin_orbit_eV": 2.88}, "structure": {"cell": {"a": 13.261, "b": 6.011, "c": 8.387, "beta": 108.17}, "sites": [["Li", "4a", 0, 0.2528, 0], ["Li", "4a", 0.0007, 0.2495, 0.5409], ["Li", "4a", 0.1584, 0.2339, 0.3506], ["Li", "4a", 0.3159, 0.2488, 0.1604], ["Zn", "4a", 0.3166, 0.235, 0.7188], ["Se", "4a", -0.0181, 0.5298, 0.7612], ["Se", "4a", 0.1618, 0.0111, 0.6053], ["Se", "4a", 0.3317, 0.4825, 0.4328]], "relaxed_in": "r²SCAN", "starting_structure": "a guess, made by putting other elements into a known structure and scaling its cell"}, "ground_state": {"method": "r²SCAN", "program": "dft", "energy_above_hull_meV_per_atom": 56, "band_gap_eV": 2.46, "magnetic_order": "none"}, "notes_on_the_results": {"notes": ["The gap with spin–orbit coupling is HSE06's, less the 0.07 eV that the coupling takes from the gap in r²SCAN on this structure.", "The remaining notes are on the crystal's structure and ground state.", "The crystal's relaxation moved far from the starting structure."]}, "run_times": {"this_property": ["HSE06 single point with band energies (16 atoms, 36 k-points, bands at 2 k-points): 17 s on 16 vCPUs (AMD EPYC).", "r²SCAN+SOC single point with band energies (16 atoms, 36 k-points, with a search for the band edges over many further k-points): 28 s on 16 vCPUs (AMD EPYC).", "Together these used 12 vCPU-minutes.", "Of these, the runs added for a study of the band edges with spin–orbit coupling (methods run: r²SCAN+SOC) used 7.5 vCPU-minutes.", "A calculation may also rest on runs that weren't added for it."]}}